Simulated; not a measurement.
{"reaction": "Ir(acac)(CO)2 + Al(C2H5)3 → Ir(C2H5)(CO)2 + Al(C2H5)2(acac)", "what": "Exchange of ligands in the gas: acac on Ir changes places with C2H5 on the Al of Al(C2H5)3.", "abbreviations": {"acac": "acetylacetonate, C5H7O2"}, "about": "One reaction of two uncharged molecules in the gas. The first is a precursor for atomic layer or chemical vapour deposition, a fragment of one or the product of its earlier exchanges, and the other a co-reactant, etchant, by-product or radical that it may meet. Such reactions run where doses overlap, and are only analogues of those on a surface. The reaction was listed by rule, so the same pair may react faster in another way, and its molecules may never have been made. Each is taken as a monomer, though some, such as BH3 and many of Al's, dimerise. Formulas show which atoms are joined, and no multiple bonds.", "method": {"program": "PySCF 2.15.1, in Gaussian basis sets with density fitting. Elements beyond Kr have scalar-relativistic core potentials, and lighter ones no relativity.", "search": "The learned potential OrbMol-v2 searched each molecule's shapes, conformers and spins. It sought the path from random guesses with the bonds half made, and by drawing the free molecules together, and followed each saddle down on both sides. Isomers of one complex are taken to interconvert freely.", "structures": "The lowest few forms of each molecule and the lowest path's saddles were relaxed in ωB97X-D3(BJ), in def2-TZVP with def2-SVP on C and H. So were that path's intermediates, and the reactants' complex and the deepest one where the potential binds them by over 34 kJ/mol, in one whole spin. That functional also gave the harmonic vibrations (by finite differences), the dipoles, the Mayer bond orders and the Hirshfeld charges, whose free atoms are spherical, spin-restricted Hartree–Fock ones.", "energies": "Single points on those structures in def2-TZVPD, with no counterpoise correction. ωB97M-V is the main method, and each molecule has the spin that is lowest in it. Open shells are unrestricted, and so is a singlet saddle, pair's complex or molecule with a partly filled d shell, where ωB97X-D3(BJ) finds that lower. Those states were tested for stability only in that functional, from which the others start. The d⁰ molecules of Cr, Ru and Os were tested too, unless a doubt says otherwise, but are taken as open shells only where all four functionals prefer that by 8 kJ/mol or more, since exact exchange favours it. Other singlet molecules are restricted and untested. r²SCAN has no exact exchange, and usually puts barriers too low. Spin–orbit coupling is left out, but for the levels of free O, OH and halogen atoms, which are from separate first-order PBE0 runs in our DFT code.", "thermal_terms": "Ideal gases at 1 bar, of rigid rotors with unscaled harmonic vibrations, each in one conformer. The entropy of modes under about 100 cm⁻¹ is damped by Grimme's formula. All the methods share these terms.", "rates": "Transition-state theory from the free reactants over each saddle, with Eckart's tunnelling. That is in series with their meeting, as hard spheres 5 Å across, and with the products' parting, by detailed balance with such a meeting (or for a single product, with its falling apart at kT/h). They're forward rates, in the limit of high pressure, with any complex in a steady state. An error of 10 kJ/mol changes one eightfold at 300 °C. The shared entropies' error can be tenfold too, and isn't in the spread."}, "known_errors": ["Against measurements on small molecules, ωB97M-V missed three of our five marks. Its reaction enthalpies are off by 7 kJ/mol on average (8%) in 27 cases with no transition metal, which passed, and by 20 (24%) in 14 with one, which missed. Its 16 rates of abstraction are off threefold on average, which passed. Its 12 other rates are off twentyfold, and their changes between like cases by 106%, which missed. The worst are its only two of transition metals: Ti(NMe2)4 with NH3 is ten million times too slow, for no known reason, and Fe(CO)4 with H2, which changes spin, 20,000 times too fast. Its 20 activation energies are off by 7 kJ/mol (42%), which missed. In that order CCSD(T), which lacks that Ti case, is off by 6%, 16%, elevenfold, eightfold and 21%. Four more cases have no calculated rate. Nearly all the rates are of silanes and germanes, and none is of Mo, W, Ru, Rh or Ir, nor of an exchange between centres, a silylation, an addition to an oxo or a transfer of O.", "In 47 random cases with a rate, most of them small, a separate search from other random starts gave one over ten times higher in 1 (2%), by 300,000 times, and over ten times lower in 2.", "DFT refines only the potential's lowest saddle for a stage, unless that fails. "], "molecules": {"Ir(acac)(CO)2": {"spin": "singlet", "reacting_bonds": ["Ir–O 2.04 Å, order 0.47; summed over that group's 2 donor atoms, 0.94"], "charges_e": ["Ir +0.09"], "dipole_D": 4.24, "symmetry_number": 2}, "Al(C2H5)3": {"spin": "singlet", "reacting_bonds": ["Al–C 1.96 Å, order 1.03"], "charges_e": ["Al +0.57"], "dipole_D": 0.0, "symmetry_number": 3}, "Ir(C2H5)(CO)2": {"spin": "singlet", "reacting_bonds": ["Ir–C 2.08 Å, order 0.79"], "charges_e": ["Ir -0.02"], "dipole_D": 3.21, "symmetry_number": 1}, "Al(C2H5)2(acac)": {"spin": "singlet", "reacting_bonds": ["Al–O 1.85 Å, order 0.67; summed over that group's 2 donor atoms, 1.35"], "charges_e": ["Al +0.49"], "dipole_D": 4.34, "symmetry_number": 2}}, "reaction_enthalpy_at_298_K_kJ_mol": {"ωB97M-V": -102.4, "PW6B95-D3(BJ)": -104.2, "PBE0-D3(BJ)": -99.6, "r²SCAN-D4": -99.2, "range": "5.0 kJ/mol, 5% of their mean size", "signs": "agree"}, "of_which_zero_point_kJ_mol": -0.4, "reaction_entropy_at_298_K_J_mol_K": -8.2, "ωB97M-V_reaction_free_energy_at_1_bar_kJ_mol": {"100 °C": -99.8, "200 °C": -99.5, "300 °C": -99.4, "400 °C": -99.3}, "paths": [{"whole_spin": "singlet", "tries": 500, "path": "The lowest found. A lower one may exist.", "stages": [{"saddle_between": "the reactants' complex and the products' complex, by descents in DFT", "imaginary_mode_cm-1": "108i", "enthalpy_over_the_free_reactants_at_298_K_kJ_mol": {"ωB97M-V": -20.0, "PW6B95-D3(BJ)": -15.1, "PBE0-D3(BJ)": -12.6, "r²SCAN-D4": -14.1, "range": "7.4 kJ/mol, 48% of their mean size", "signs": "agree"}, "of_which_zero_point_kJ_mol": 5.1, "entropy_at_298_K_J_mol_K": -215.7, "parting": ["Ir–O 2.08 Å, order 0.38; summed over that group's 2 donor atoms, 0.50", "Al–C 2.04 Å, order 0.80"], "forming": ["Ir–C 2.58 Å, order 0.21", "Al–O 1.88 Å, order 0.50"], "charge_on_the_first_reactants_atoms_e": 0.23, "structure_Å": "Ir 0.00 0.00 0.00; C -1.06 0.67 4.31; H -2.12 0.49 4.05; H -0.81 0.13 5.23; H -0.95 1.75 4.47; C -0.21 0.26 3.15; O -0.45 0.90 2.04; C 0.76 -0.72 3.27; H 0.91 -1.16 4.25; C 1.71 -1.06 2.26; C 2.96 -1.79 2.67; H 2.81 -2.37 3.59; H 3.29 -2.45 1.85; H 3.75 -1.05 2.85; O 1.63 -0.76 1.04; C -1.49 0.61 -0.90; O -2.42 0.97 -1.46; C -0.11 -1.54 -0.98; O -0.16 -2.52 -1.59; Al -0.02 2.64 1.45; C -1.74 3.44 0.88; H -1.91 3.34 -0.20; H -1.66 4.53 1.06; C -2.95 2.89 1.66; H -3.08 1.81 1.48; H -2.82 3.02 2.75; H -3.90 3.39 1.39; C 1.26 2.25 -0.08; H 0.99 3.21 -0.57; H 1.18 1.57 -0.96; C 2.73 2.28 0.35; H 2.94 3.11 1.05; H 3.42 2.40 -0.50; H 3.02 1.35 0.87; C 0.88 3.57 2.95; H 1.36 4.46 2.49; H 0.09 4.00 3.59; C 1.91 2.84 3.82; H 2.71 2.38 3.22; H 1.45 2.02 4.40; H 2.40 3.51 4.55"}], "lowest_complexes_found": [{"what": "the reactants' complex", "enthalpy_over_the_free_reactants_at_298_K_kJ_mol": {"ωB97M-V": -60.4, "PW6B95-D3(BJ)": -57.6, "PBE0-D3(BJ)": -50.5, "r²SCAN-D4": -51.1, "range": "9.9 kJ/mol, 18% of their mean size", "signs": "agree"}, "entropy_at_298_K_J_mol_K": -199.8, "parting": ["Ir–O 2.07 Å, order 0.42; summed over that group's 2 donor atoms, 0.71", "Al–C 1.98 Å, order 1.04"], "forming": ["Ir–C 3.49 Å, order 0.00", "Al–O 2.02 Å, order 0.36"], "charge_on_the_first_reactants_atoms_e": 0.34}]}], "rates": {"°C": [100, 200, 300, 400], "log10_rate_constant_cm3_per_molecule_and_s": {"ωB97M-V": [-14.9, -15.2, -15.4, -15.5], "PW6B95-D3(BJ)": [-15.5, -15.8, -15.9, -15.9], "PBE0-D3(BJ)": [-15.9, -16.0, -16.1, -16.1], "r²SCAN-D4": [-15.7, -15.9, -16.0, -16.0], "range": [1.0, 0.8, 0.7, 0.6]}, "ωB97M-V_log10_chance_per_collision": [-5.2, -5.6, -5.9, -6.0], "ωB97M-V_limited_at_300_°C_by": "a saddle", "ωB97M-V_tunnelling_factor_at_the_highest_saddle": [1.0, 1.0, 1.0, 1.0]}, "doubts": ["Some of these results are doubtful; see the notes after them."], "notes_on_the_results": {"doubts": ["Its highest saddle lies below the free reactants in electronic energy, where transition-state theory overstates the rate. No barrier was sought on the way into the complex before it."]}, "run_times": ["search over shapes, conformers and spins, with the learned potential OrbMol-v2, 3 runs (12 to 22 atoms): 38 to 107 s each on 4 vCPUs (AMD EPYC, Intel Xeon).", "ωB97X-D3(BJ) relaxations and vibrations, and single points in four functionals, in PySCF, 2 runs (19 to 29 atoms): 1,615 to 1,749 s each on 16 vCPUs (AMD EPYC).", "ωB97X-D3(BJ) relaxations and vibrations, and single points in four functionals, in PySCF, 2 runs (12 to 22 atoms): 360 to 856 s each on 8 vCPUs (AMD EPYC).", "search over shapes, conformers and spins, with the learned potential OrbMol-v2 (29 atoms): 95 s on 16 vCPUs (AMD EPYC).", "search for a reaction's path, with the learned potential OrbMol-v2, 3 runs (41 atoms): 3,902 to 8,368 s each on 16 vCPUs (AMD EPYC, Intel Xeon).", "ωB97X-D3(BJ) saddle search and vibrations, and single points in four functionals, in PySCF (41 atoms): 21,474 s on 32 vCPUs (AMD EPYC).", "ωB97X-D3(BJ) relaxation of a complex, in PySCF (41 atoms): 5,845 s on 32 vCPUs (AMD EPYC).", "ωB97X-D3(BJ) relaxation of a complex, its vibrations, and single points in four functionals, in PySCF (41 atoms): 9,925 s on 32 vCPUs (AMD EPYC)."]}